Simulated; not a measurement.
{"material": "C2/m TaAs₂(20-1) on P6₃/mmc CuAlO₂(10-10)", "family": "metals on semiconductors and insulators", "design": {"substrate": "CuAlO2 P6_3/mmc", "film": "TaAs2", "fit": 1}, "method": "One abrupt interface between two stoichiometric slabs in vacuum, at 0 K, with the film strained to the substrate. Indices are on the axes of each space group's standard setting. Each crystal was relaxed beforehand in r²SCAN+rVV10 in VASP. The learned potential PET-MAD ranked its faces and endings, and with D3 chose the arrangement, and but for magnetic metals and some other magnets set the film's thinning and inner displacements and each slab's far face, which DFT holds as they are. r²SCAN+rVV10 in our DFT code (PAW, 480 eV, dipole correction) relaxed up to 6 Å on each side of the interface, and the same atoms of each slab alone, for up to three pairs of endings. The values are those of the pair with the highest work of separation less the cost of its two cuts, which is the potential's less what the bare slabs gain in DFT. Band edges are those of the unstrained bulk crystals in HSE06, plus any spin–orbit shift from r²SCAN in VASP, lined up by the atoms' potentials in each slab's middle, and followed to the interface along any field there.", "check_against_measurements": {"summary": "The barriers were compared with published measurements on 249 pairs, whatever face was measured and with a pair's two barriers related by its measured gap, and were 0.45 eV off for electrons and 0.53 for holes (root mean square), with the largest misses on wide gaps. Their differences between two substrates under one metal beat predicting none, though for electrons only narrowly without the gaps of over 5 eV, but those between two metals on one substrate didn't: they were 0.44 eV off against 0.38, though 70% of those measured at 0.2 eV or more had the right sign. The works were compared with those of 62 pairs, mostly from liquid drops on ceramics or glass and then raised by 28% (the median by which the solid metals' calculated surface energies exceed their liquids' measured surface tensions), and were 0.76 J/m² too high on average, most of all on nitrides, SiC and diamond, and their differences were worse than predicting none (1.04 against 0.54 J/m²). The dipole is unchecked. Where two metals' barriers were calculated to differ by 0.65 eV or more, the measured difference was typically a third of that, so a ranking of metals is the calculation's, and may not hold in real contacts. The 25 electron barriers that were calculated at 0.6 eV or less, with 1.5 eV or more for holes, were 0.5 eV too low on average. About a fifth of the library was added after this comparison: most of its magnets, ordered alloys and semimetals, every crystal of over 24 atoms, and those with Pr, Nd or a noble gas. Eleven electron barriers with those metals, seven of them Cr's, were then 0.77 eV off, or 0.43 without Cr on BN, which was 2.2 eV too low. Three more were stopped unfinished.", "properties": {"electron barrier": {"bar": "missed, with an error in a change of substrate of 0.63 eV, against a bar of 0.40 and 1.31 for predicting no change", "least_change_taken_as_resolved": "0.65 eV"}, "hole barrier": {"bar": "missed, with an error in a change of substrate of 0.80 eV, against a bar of 0.40 and 1.71 for predicting no change", "least_change_taken_as_resolved": "0.8 eV"}}, "failed": {"a barrier's change between two metals on one substrate": "an error of 0.44 eV, against a bar of 0.40 and 0.38 for predicting no change", "work of separation": "an error in a change of 1.04 J/m², against a bar of 0.45 and 0.54 for predicting no change"}}, "known_limit": "Against measurements of liquid metals on crystals with a gap, this method's works of separation did worse than predicting no change. They are those of ideal, clean faces, and can be many times the measured ones, above all on diamond, SiC and nitrides.", "warnings": ["Nothing tests how far the two crystals would react in time, or whether this interface could be grown. Other faces, endings or oxygen contents can give very different values."], "caution": "Some of these results are doubtful; see the notes after them.", "substrate": {"formula": "CuAlO2", "space_group": "P6_3/mmc", "lattice_lengths_A": [2.834, 2.834, 11.297], "face": "(10-10)", "cells_in_the_ending": 1, "outer_planes_before_relaxing": "CuO₂, Al₂ at 0.8 Å, CuO₂ at 1.6 Å, CuO₂ at 2.5 Å", "on_the_relaxed_bare_face": "each element's outermost atom lies at a depth of 0.0 Å for Cu, 0.0 Å for O and 0.8 Å for Al", "hse06_gap_eV": 3.5, "r2scan_rvv10_gap_without_spin_orbit_coupling_eV": 2.26, "spin_orbit_coupling_included": true, "bare_ionisation_energy_eV": 6.17, "bare_electron_affinity_eV": 2.67}, "film": {"formula": "TaAs2", "space_group": "C2/m", "lattice_lengths_A": [9.348, 3.406, 7.78], "face": "(20-1)", "cells_in_the_ending": 1, "outer_planes_before_relaxing": "As₂, Ta at 0.8 Å, Ta at 1.9 Å, As₂ at 2.6 Å", "on_the_relaxed_bare_face": "each element's outermost atom lies at a depth of 0.0 Å for As and 0.8 Å for Ta", "note": "The lattice lengths are the unstrained crystal's, and the bare levels the strained film's.", "bare_work_function_eV": 5.13}, "fit": "4 cells of TaAs₂(20-1) on 3 of CuAlO₂(10-10), with [1-32] along [1-210], in 96.0 Å² and 264 atoms; the film is strained by +4.2% and −0.6% in the plane and −0.5% along its normal", "values": {"electron_barrier_eV": 1.38, "hole_barrier_eV": 2.13, "work_of_separation_J_per_m2": 0.66, "shortest_distance_across_A": 2.05, "interface_dipole_eV": 1.08}, "standard_errors": {}, "definitions": {"electron_barrier_eV": "The substrate's conduction edge less the Fermi level.", "hole_barrier_eV": "The Fermi level less the substrate's valence edge.", "work_of_separation_J_per_m2": "The energy to part the interface into two relaxed slabs, with the film still strained.", "shortest_distance_across_A": "The shortest distance between an atom of the substrate and one of the film.", "interface_dipole_eV": "How far joining raises the film's levels against the substrate's, from where a common vacuum level puts them."}, "search": ["the learned potential PET-MAD, with D3's dispersion, relaxed 32 placings, and has a work of separation of 0.77 J/m² for this one", "CuAlO₂ ends, before relaxing and in one cell of its face, in CuO₂, Al₂ at 0.8 Å, CuO₂ at 1.6 Å, CuO₂ at 2.5 Å", "TaAs₂ ends, before relaxing and in one cell of its face, in As₂, Ta at 0.8 Å, Ta at 1.9 Å, As₂ at 2.6 Å"], "other_endings": [], "bonding": "shortest distance across 2.05 Å (As–O, the film's atom first); contacts within 1.17 times their covalent radii and 0.7 Å of both atoms' shortest: As–O 2.1 per nm² at 2.05–2.16 Å, Ta–O 2.1 per nm² at 2.34–2.36 Å, As–Cu 2.1 per nm² at 2.52–2.56 Å, As–Al 4.2 per nm² at 2.73–2.78 Å, Ta–Cu 1.0 per nm² at 3.04 Å", "structure": {"cell_A": [[8.501, 0.0, 0.0], [0.0, 11.297, 0.0], [0.0, 0.0, 46.08]], "symbols": "Cu O O Al Al Cu O O Cu O O Al Al Cu O O Cu O O Al Al Cu O O Cu O O Al Al Cu O O Cu O O Al Al Cu O O Cu O O Al Al Cu O O Cu O O Al Al Cu O O Cu O O Al Al Cu O O Cu O O Al Al Cu O O Cu O O Al Al Cu O O Cu O O Al Al Cu O O Cu O O Al Al Cu O O Cu O O Al Al Cu O O Cu O O Al Al Cu O O Cu O O Al Al Cu O O Cu O O Al Al Cu O O Cu O O Al Al Cu O O Cu O O Al Al Cu O O Cu O O Al Al Cu O O Cu O O Al Al Cu O O Cu O O Al Al Cu O O Cu O O Al Al Cu O O Cu O O Al Al Cu O O Cu O O Al Al Cu O O As As Ta Ta As As As As Ta Ta As As As As Ta Ta As As As As Ta Ta As As As As Ta Ta As As As As Ta Ta As As As As Ta Ta As As As As Ta Ta As As As As Ta Ta As As As As Ta Ta As As As As Ta Ta As As As As Ta Ta As As", "substrate_atoms": 192, "positions_from_the_learned_potential_A": [[0.0, 2.82, 6.83], [8.5, 0.96, 6.86], [8.5, 4.68, 6.86], [1.42, 0.2, 7.68], [1.42, 5.44, 7.68], [2.83, 8.47, 8.49], [2.83, 10.34, 8.39], [2.83, 6.6, 8.39], [1.42, 2.82, 9.37], [1.42, 0.97, 9.37], [1.42, 4.68, 9.37], [8.5, 11.27, 10.13], [8.5, 5.67, 10.13], [1.42, 8.47, 10.93], [1.42, 10.32, 10.94], [1.42, 6.62, 10.94], [0.0, 2.82, 11.77], [0.0, 0.96, 11.77], [8.5, 4.69, 11.77], [1.42, 0.0, 12.59], [1.42, 5.65, 12.59], [2.83, 8.47, 13.41], [2.83, 10.33, 13.41], [2.83, 6.61, 13.41], [1.42, 2.82, 14.23], [1.42, 0.96, 14.23], [1.42, 4.69, 14.23], [0.0, 0.0, 15.04], [0.0, 5.65, 15.04], [1.42, 8.47, 15.86], [1.42, 10.33, 15.86], [1.42, 6.61, 15.86], [0.0, 2.82, 16.68], [0.0, 0.96, 16.68], [0.0, 4.69, 16.68], [1.42, 0.0, 17.5], [1.42, 5.65, 17.5], [2.83, 8.47, 18.32], [2.83, 10.33, 18.32], [2.83, 6.61, 18.32], [1.42, 2.82, 19.13], [1.42, 0.96, 19.13], [1.42, 4.69, 19.13], [0.0, 0.0, 19.95], [0.0, 5.65, 19.95], [1.42, 8.47, 20.76], [1.42, 10.34, 20.78], [1.42, 6.61, 20.78], [8.5, 2.83, 21.61], [0.01, 0.98, 21.6], [8.49, 4.69, 21.6], [1.42, 0.01, 22.4], [1.42, 5.64, 22.4], [2.83, 8.43, 23.16], [2.85, 10.3, 23.18], [2.82, 6.57, 23.24], [1.42, 2.82, 24.05], [1.47, 0.96, 24.11], [1.36, 4.68, 24.1], [0.01, 0.06, 24.93], [8.46, 5.79, 24.8], [1.41, 8.47, 25.38], [1.45, 10.32, 25.59], [1.38, 6.62, 25.6], [2.83, 2.82, 6.83], [2.83, 0.96, 6.86], [2.83, 4.68, 6.86], [4.25, 0.2, 7.68], [4.25, 5.44, 7.68], [5.66, 8.47, 8.49], [5.67, 10.34, 8.39], [5.66, 6.6, 8.39], [4.25, 2.82, 9.37], [4.25, 0.97, 9.37], [4.25, 4.68, 9.37], [2.83, 11.27, 10.13], [2.83, 5.67, 10.13], [4.25, 8.47, 10.93], [4.25, 10.32, 10.94], [4.25, 6.62, 10.94], [2.83, 2.82, 11.77], [2.83, 0.96, 11.77], [2.83, 4.69, 11.77], [4.25, 0.0, 12.59], [4.25, 5.65, 12.59], [5.67, 8.47, 13.41], [5.67, 10.33, 13.41], [5.67, 6.61, 13.41], [4.25, 2.82, 14.23], [4.25, 0.96, 14.23], [4.25, 4.69, 14.23], [2.83, 0.0, 15.04], [2.83, 5.65, 15.04], [4.25, 8.47, 15.86], [4.25, 10.33, 15.86], [4.25, 6.61, 15.86], [2.83, 2.82, 16.68], [2.83, 0.96, 16.68], [2.83, 4.69, 16.68], [4.25, 0.0, 17.5], [4.25, 5.65, 17.5], [5.67, 8.47, 18.32], [5.67, 10.33, 18.32], [5.67, 6.61, 18.32], [4.25, 2.82, 19.13], [4.25, 0.96, 19.13], [4.25, 4.69, 19.13], [2.83, 0.0, 19.95], [2.83, 5.65, 19.95], [4.26, 8.47, 20.76], [4.26, 10.33, 20.77], [4.25, 6.61, 20.79], [2.84, 2.82, 21.61], [2.84, 0.96, 21.61], [2.83, 4.67, 21.6], [4.27, 11.29, 22.39], [4.25, 5.63, 22.43], [5.68, 8.47, 23.2], [5.68, 10.34, 23.24], [5.66, 6.6, 23.24], [4.24, 2.79, 24.09], [4.24, 0.93, 24.1], [4.26, 4.65, 24.11], [2.88, 11.16, 24.8], [2.8, 5.58, 24.93], [4.23, 8.47, 25.3], [4.28, 10.29, 25.72], [4.2, 6.58, 25.59], [5.67, 2.82, 6.83], [5.67, 0.96, 6.86], [5.66, 4.68, 6.86], [7.08, 0.2, 7.68], [7.08, 5.44, 7.68], [8.5, 8.47, 8.49], [8.5, 10.34, 8.39], [8.5, 6.6, 8.39], [7.08, 2.82, 9.37], [7.08, 0.97, 9.37], [7.08, 4.68, 9.37], [5.67, 11.27, 10.13], [5.67, 5.67, 10.13], [7.08, 8.47, 10.93], [7.08, 10.32, 10.94], [7.08, 6.62, 10.94], [5.67, 2.82, 11.77], [5.67, 0.96, 11.77], [5.67, 4.69, 11.77], [7.08, 0.0, 12.59], [7.08, 5.65, 12.59], [8.5, 8.47, 13.41], [8.5, 10.33, 13.41], [8.5, 6.61, 13.41], [7.08, 2.82, 14.23], [7.08, 0.96, 14.23], [7.08, 4.69, 14.23], [5.67, 0.0, 15.04], [5.67, 5.65, 15.04], [7.08, 8.47, 15.86], [7.08, 10.33, 15.86], [7.08, 6.61, 15.86], [5.67, 2.82, 16.68], [5.67, 0.96, 16.68], [5.67, 4.69, 16.68], [7.08, 0.0, 17.5], [7.08, 5.65, 17.5], [8.5, 8.47, 18.32], [8.5, 10.33, 18.32], [8.5, 6.61, 18.32], [7.08, 2.82, 19.13], [7.08, 0.96, 19.13], [7.08, 4.69, 19.13], [5.67, 0.0, 19.95], [5.67, 5.65, 19.95], [7.08, 8.48, 20.76], [7.09, 10.34, 20.79], [7.08, 6.62, 20.77], [5.67, 2.82, 21.61], [5.67, 0.97, 21.61], [5.66, 4.68, 21.61], [7.09, 0.02, 22.43], [7.07, 5.66, 22.39], [8.49, 8.52, 23.17], [0.02, 10.38, 23.24], [8.49, 6.65, 23.18], [7.1, 2.86, 24.05], [7.08, 1.01, 24.11], [7.11, 4.72, 24.1], [5.68, 0.01, 24.94], [5.67, 5.63, 24.93], [7.13, 8.49, 25.42], [7.12, 10.36, 25.59], [7.07, 6.64, 25.73], [8.26, 1.56, 39.25], [5.33, 10.59, 39.07], [5.73, 1.82, 38.4], [3.69, 9.21, 37.38], [4.15, 0.5, 36.78], [7.46, 0.93, 36.52], [3.49, 9.03, 34.65], [4.69, 0.97, 34.44], [7.27, 0.76, 33.84], [3.08, 10.96, 32.75], [5.67, 10.74, 32.15], [6.86, 2.68, 31.94], [2.91, 10.86, 30.05], [6.13, 11.26, 29.81], [6.65, 2.48, 29.17], [4.54, 10.06, 28.08], [5.06, 1.29, 27.3], [0.04, 1.65, 27.22], [6.13, 4.38, 39.25], [3.2, 2.11, 39.07], [3.61, 4.64, 38.4], [1.56, 0.74, 37.38], [2.02, 3.32, 36.78], [5.34, 3.76, 36.52], [1.37, 0.56, 34.65], [2.57, 3.79, 34.44], [5.15, 3.58, 33.84], [0.96, 2.49, 32.75], [3.54, 2.27, 32.15], [4.75, 5.51, 31.94], [0.76, 2.33, 30.09], [4.12, 2.75, 29.86], [4.59, 5.25, 29.21], [2.53, 1.53, 28.21], [2.87, 4.0, 27.25], [6.31, 4.34, 27.27], [4.01, 7.21, 39.25], [1.07, 4.94, 39.07], [1.48, 7.47, 38.4], [7.94, 3.56, 37.38], [8.4, 6.15, 36.78], [3.21, 6.58, 36.52], [7.74, 3.38, 34.65], [0.44, 6.61, 34.44], [3.02, 6.4, 33.84], [7.33, 5.31, 32.75], [1.42, 5.09, 32.15], [2.63, 8.33, 31.94], [7.15, 5.07, 30.07], [2.03, 5.49, 29.85], [2.48, 8.14, 29.26], [0.37, 4.16, 28.24], [0.96, 6.66, 27.74], [4.37, 7.31, 27.57], [1.88, 10.03, 39.25], [7.45, 7.76, 39.07], [7.86, 10.29, 38.4], [5.81, 6.38, 37.38], [6.27, 8.97, 36.78], [1.09, 9.41, 36.52], [5.62, 6.21, 34.65], [6.82, 9.44, 34.44], [0.9, 9.23, 33.84], [5.21, 8.14, 32.75], [7.79, 7.92, 32.15], [0.48, 11.16, 31.96], [5.09, 7.96, 29.99], [8.35, 8.36, 29.82], [0.23, 11.09, 29.27], [6.89, 6.88, 28.09], [7.13, 9.65, 27.72], [1.98, 10.24, 27.66]], "relaxed_positions_A": [[0.0, 2.82, 6.83], [8.5, 0.96, 6.86], [8.5, 4.68, 6.86], [1.42, 0.2, 7.68], [1.42, 5.44, 7.68], [2.83, 8.47, 8.49], [2.83, 10.34, 8.39], [2.83, 6.6, 8.39], [1.42, 2.82, 9.37], [1.42, 0.97, 9.37], [1.42, 4.68, 9.37], [8.5, 11.27, 10.13], [8.5, 5.67, 10.13], [1.42, 8.47, 10.93], [1.42, 10.32, 10.94], [1.42, 6.62, 10.94], [0.0, 2.82, 11.77], [0.0, 0.96, 11.77], [8.5, 4.69, 11.77], [1.42, 0.0, 12.59], [1.42, 5.65, 12.59], [2.83, 8.47, 13.41], [2.83, 10.33, 13.41], [2.83, 6.61, 13.41], [1.42, 2.82, 14.23], [1.42, 0.96, 14.23], [1.42, 4.69, 14.23], [0.0, 0.0, 15.04], [0.0, 5.65, 15.04], [1.42, 8.47, 15.86], [1.42, 10.33, 15.86], [1.42, 6.61, 15.86], [0.0, 2.82, 16.68], [0.0, 0.96, 16.68], [0.0, 4.69, 16.68], [1.42, 0.0, 17.5], [1.42, 5.65, 17.5], [2.83, 8.47, 18.32], [2.83, 10.33, 18.32], [2.83, 6.61, 18.32], [1.42, 2.82, 19.13], [1.42, 0.96, 19.13], [1.42, 4.69, 19.13], [0.0, 0.0, 19.95], [0.0, 5.65, 19.95], [1.42, 8.47, 20.77], [1.42, 10.33, 20.77], [1.42, 6.61, 20.76], [8.5, 2.83, 21.6], [0.01, 0.98, 21.59], [8.49, 4.69, 21.59], [1.42, 0.01, 22.41], [1.41, 5.63, 22.4], [2.84, 8.43, 23.16], [2.84, 10.3, 23.18], [2.82, 6.57, 23.21], [1.42, 2.82, 24.06], [1.47, 0.95, 24.1], [1.36, 4.67, 24.07], [0.0, 0.06, 24.92], [8.47, 5.77, 24.81], [1.41, 8.46, 25.38], [1.45, 10.31, 25.62], [1.4, 6.63, 25.55], [2.83, 2.82, 6.83], [2.83, 0.96, 6.86], [2.83, 4.68, 6.86], [4.25, 0.2, 7.68], [4.25, 5.44, 7.68], [5.66, 8.47, 8.49], [5.67, 10.34, 8.39], [5.66, 6.6, 8.39], [4.25, 2.82, 9.37], [4.25, 0.97, 9.37], [4.25, 4.68, 9.37], [2.83, 11.27, 10.13], [2.83, 5.67, 10.13], [4.25, 8.47, 10.93], [4.25, 10.32, 10.94], [4.25, 6.62, 10.94], [2.83, 2.82, 11.77], [2.83, 0.96, 11.77], [2.83, 4.69, 11.77], [4.25, 0.0, 12.59], [4.25, 5.65, 12.59], [5.67, 8.47, 13.41], [5.67, 10.33, 13.41], [5.67, 6.61, 13.41], [4.25, 2.82, 14.23], [4.25, 0.96, 14.23], [4.25, 4.69, 14.23], [2.83, 0.0, 15.04], [2.83, 5.65, 15.04], [4.25, 8.47, 15.86], [4.25, 10.33, 15.86], [4.25, 6.61, 15.86], [2.83, 2.82, 16.68], [2.83, 0.96, 16.68], [2.83, 4.69, 16.68], [4.25, 0.0, 17.5], [4.25, 5.65, 17.5], [5.67, 8.47, 18.32], [5.67, 10.33, 18.32], [5.67, 6.61, 18.32], [4.25, 2.82, 19.13], [4.25, 0.96, 19.13], [4.25, 4.69, 19.13], [2.83, 0.0, 19.95], [2.83, 5.65, 19.95], [4.25, 8.47, 20.77], [4.26, 10.33, 20.76], [4.25, 6.61, 20.77], [2.84, 2.81, 21.6], [2.84, 0.96, 21.6], [2.83, 4.67, 21.58], [4.27, 11.29, 22.4], [4.25, 5.63, 22.42], [5.69, 8.48, 23.2], [5.67, 10.34, 23.23], [5.66, 6.61, 23.22], [4.24, 2.79, 24.05], [4.24, 0.93, 24.08], [4.26, 4.65, 24.07], [2.88, 11.19, 24.8], [2.8, 5.59, 24.9], [4.25, 8.46, 25.38], [4.27, 10.29, 25.7], [4.21, 6.57, 25.57], [5.67, 2.82, 6.83], [5.67, 0.96, 6.86], [5.66, 4.68, 6.86], [7.08, 0.2, 7.68], [7.08, 5.44, 7.68], [8.5, 8.47, 8.49], [8.5, 10.34, 8.39], [8.5, 6.6, 8.39], [7.08, 2.82, 9.37], [7.08, 0.97, 9.37], [7.08, 4.68, 9.37], [5.67, 11.27, 10.13], [5.67, 5.67, 10.13], [7.08, 8.47, 10.93], [7.08, 10.32, 10.94], [7.08, 6.62, 10.94], [5.67, 2.82, 11.77], [5.67, 0.96, 11.77], [5.67, 4.69, 11.77], [7.08, 0.0, 12.59], [7.08, 5.65, 12.59], [8.5, 8.47, 13.41], [8.5, 10.33, 13.41], [8.5, 6.61, 13.41], [7.08, 2.82, 14.23], [7.08, 0.96, 14.23], [7.08, 4.69, 14.23], [5.67, 0.0, 15.04], [5.67, 5.65, 15.04], [7.08, 8.47, 15.86], [7.08, 10.33, 15.86], [7.08, 6.61, 15.86], [5.67, 2.82, 16.68], [5.67, 0.96, 16.68], [5.67, 4.69, 16.68], [7.08, 0.0, 17.5], [7.08, 5.65, 17.5], [8.5, 8.47, 18.32], [8.5, 10.33, 18.32], [8.5, 6.61, 18.32], [7.08, 2.82, 19.13], [7.08, 0.96, 19.13], [7.08, 4.69, 19.13], [5.67, 0.0, 19.95], [5.67, 5.65, 19.95], [7.08, 8.48, 20.77], [7.09, 10.34, 20.78], [7.08, 6.62, 20.76], [5.67, 2.82, 21.61], [5.67, 0.97, 21.59], [5.67, 4.68, 21.59], [7.09, 0.02, 22.43], [7.07, 5.66, 22.4], [8.48, 8.51, 23.17], [0.02, 10.38, 23.23], [8.48, 6.64, 23.17], [7.1, 2.86, 24.04], [7.08, 1.01, 24.08], [7.1, 4.72, 24.08], [5.68, 0.01, 24.93], [5.67, 5.64, 24.9], [7.13, 8.5, 25.52], [7.12, 10.37, 25.57], [7.06, 6.65, 25.72], [8.27, 1.56, 39.24], [5.34, 10.58, 39.06], [5.74, 1.81, 38.39], [3.7, 9.2, 37.37], [4.16, 0.49, 36.77], [7.48, 0.93, 36.51], [3.5, 9.03, 34.64], [4.71, 0.96, 34.43], [7.29, 0.75, 33.83], [3.09, 10.96, 32.74], [5.68, 10.74, 32.14], [6.89, 2.69, 31.92], [2.91, 10.86, 30.0], [6.09, 11.29, 29.78], [6.66, 2.5, 29.16], [4.52, 10.09, 28.02], [5.07, 1.28, 27.27], [0.02, 1.65, 27.2], [6.14, 4.38, 39.24], [3.21, 2.11, 39.06], [3.62, 4.64, 38.39], [1.57, 0.73, 37.37], [2.03, 3.32, 36.77], [5.35, 3.75, 36.51], [1.38, 0.56, 34.64], [2.58, 3.79, 34.43], [5.16, 3.58, 33.83], [0.97, 2.48, 32.74], [3.55, 2.27, 32.14], [4.77, 5.52, 31.92], [0.75, 2.33, 30.05], [4.11, 2.73, 29.84], [4.58, 5.2, 29.19], [2.54, 1.56, 28.14], [2.82, 3.99, 27.13], [6.28, 4.34, 27.26], [4.02, 7.2, 39.24], [1.09, 4.93, 39.06], [1.49, 7.46, 38.39], [7.95, 3.56, 37.37], [8.41, 6.14, 36.77], [3.23, 6.58, 36.51], [7.75, 3.38, 34.64], [0.46, 6.61, 34.43], [3.04, 6.4, 33.83], [7.34, 5.31, 32.74], [1.43, 5.09, 32.14], [2.63, 8.34, 31.94], [7.13, 5.07, 30.05], [2.04, 5.49, 29.83], [2.46, 8.21, 29.26], [0.37, 4.19, 28.22], [0.93, 6.7, 27.78], [4.31, 7.27, 27.61], [1.89, 10.03, 39.24], [7.46, 7.76, 39.06], [7.87, 10.29, 38.39], [5.82, 6.38, 37.37], [6.28, 8.97, 36.77], [1.1, 9.4, 36.51], [5.63, 6.2, 34.64], [6.83, 9.43, 34.43], [0.91, 9.23, 33.83], [5.22, 8.13, 32.74], [7.81, 7.91, 32.14], [0.49, 11.16, 31.95], [5.08, 8.0, 29.94], [8.36, 8.31, 29.8], [0.23, 11.09, 29.26], [6.88, 6.85, 28.06], [7.09, 9.64, 27.81], [1.96, 10.3, 27.61]], "largest_force_eV_per_A": 0.076}, "notes_on_the_results": {"warnings": ["TaAs₂ has few states at its Fermi level, which its faces, strain or doping can therefore move, and it's calculated without spin–orbit coupling."]}, "run_times": ["structure search with the learned potential PET-MAD and D3 (264 atoms): 843 s on 16 vCPUs (AMD EPYC).", "r²SCAN+rVV10 potentials and edges of a bulk crystal in our DFT code (8 atoms): 6 s on 16 vCPUs (Intel Xeon).", "HSE06 band edges of a bulk crystal in our DFT code (8 atoms): 10 s on 16 vCPUs (Intel Xeon).", "r²SCAN+rVV10 relaxation of a slab in our DFT code, 3 runs (72 to 264 atoms): 60 to 1,189 s each on 16 vCPUs (AMD EPYC, Intel Xeon).", "r²SCAN+rVV10 single point of a slab in our DFT code, 2 runs (192 to 264 atoms): 460 to 827 s each on 60 vCPUs (Intel Xeon).", "r²SCAN+rVV10 single point of a slab in our DFT code (72 atoms): 152 s on 16 vCPUs (Intel Xeon)."]}